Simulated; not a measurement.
{"formula": "BaSnSb", "space_group": "P4/nmm", "property": "plasma frequency and Fermi velocity", "method": {"name": "r²SCAN+rVV10", "program": "The DFT code and BoltzTraP2 26.3.1", "known_error": "In our tests on 28 metals, its plasma frequencies missed the measured ones by 13% in the median and were mostly too high, most of all in the magnets Fe and FeSn, at 1.7 and 2.6 times the measured."}, "notes": ["BoltzTraP2 interpolated the bands from 234 irreducible k-points. The sums over the Fermi surface are at 300 K, without spin–orbit coupling. The plasma frequency is Drude's, unscreened. All electrons are taken to have one mean free path λ, which isn't calculated. Correlations that make electrons heavier are left out."], "structure": {"origin_choice": 2, "cell": {"a": 4.872, "c": 9.696}, "sites": [["Ba", "2c", 0.25, 0.25, 0.1906], ["Sn", "2c", 0.25, 0.25, 0.5494], ["Sb", "2c", 0.25, 0.25, 0.8316]], "relaxed_in": "r²SCAN+rVV10", "starting_structure": "a guess, made by putting other elements into a structure that a learned potential had relaxed, and scaling its cell"}, "values": {"plasma_frequency_eV": 3.6, "rms_fermi_velocity_1e5_m_per_s": 6.57, "resistivity_times_mean_free_path_1e-16_ohm_m2": 28.2, "lowest_plasma_frequency_eV": 2.5, "highest_plasma_frequency_eV": 4.05, "resistivity_times_mean_free_path_along_best_axis_1e-16_ohm_m2": 24.9, "resistivity_times_mean_free_path_along_worst_axis_1e-16_ohm_m2": 38.5}, "ground_state": {"method": "r²SCAN+rVV10", "program": "dft", "energy_above_hull_meV_per_atom": 100, "magnetic_order": "none"}, "notes_on_the_results": {"notes": ["The plasma frequency is 4.05 eV in the ab plane and 2.50 along c, with a root mean square of 3.60. On their own k-mesh, these sums have 0.44 states per eV and atom at the Fermi level.", "The resistivity times λ is 24.9 × 10⁻¹⁶ Ω m² in the ab plane and 38.5 along c, with a harmonic mean of 28.2."]}, "run_times": {"this_property": ["r²SCAN+rVV10 single point with band energies (6 atoms, 192 k-points, bands at 42 k-points): 16 s on 4 vCPUs (AMD EPYC).", "r²SCAN+rVV10 single point with band energies, 4 runs (6 atoms, 192 k-points): from 5 s (bands at 105 k-points) to 11 s (bands at 320 k-points) on 16 vCPUs (AMD EPYC), summing to 33 s.", "BoltzTraP2, band interpolation and Boltzmann transport, 3 runs (6 atoms, 4 bands): from 4 s (105 irreducible k-points) to 5 s (234 irreducible k-points) on 4 vCPUs (AMD EPYC), summing to 14 s.", "Together these used 11 vCPU-minutes."]}}